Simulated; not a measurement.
{"series": "Nb clusters on bare ZrN(100)", "what_changes": "the number of atoms", "about": "These values are gathered from the members' own records, and the series may have further members that aren't given here. A pair of members is compared in the methods that have both. The methods disagree on it if two put it in opposite orders, each by more than any stated margin, and it's otherwise too close to tell if one is within that margin. Signs are counted likewise. A percentage is null where the mean size is within the margin. Agreement between methods doesn't show that they're right.", "quantities": [{"quantity": "binding of the last atom, against a lone adatom, in eV", "methods_and_checks": ["Slab DFT in our DFT code, on the lowest flat and heaped clusters that a search with learned potentials and DFT found. Each semilocal method relaxed those, and any hybrid's or VASP's values are single points. A positive binding is a gain. One that breaks or much stretches a bond of the slab counts as reacted, and is used only where no other was found, or where most clusters react. A cluster is heaped if an atom sits on top of others, or stands over 1.2 Å above one and clearly further from the slab, so an upright one counts. Any other is called flat, and can be tilted, puckered or even three-dimensional. Either may be a saddle. This method missed our own marks against measurements. In r²SCAN+rVV10, dimers' binding on metals had a median error of 47% (0.09 eV; always guessing the measured median gives 34%), too strong in 6 of 14, with the right sign in 10 of 11 changes over 0.1 eV. Lone atoms' binding, nearly all on metals, had a median error of 26% (0.53 eV; always guessing the measured median gives 15%), too strong in 21 of 26, with the right sign in 48 of 62 changes over 0.1 eV. Whether the flat cluster of six is the lower gave the observed wetting in 50 of 59 pairs, and wrongly said 'wets' in 9 and 'does not wet' in 0, while guessing that metals alone are wetted gets 50. No nitride, silica or passivated face was among these. The search can miss a form's lowest cluster, and the slab, its mesh or a sheet's cell can be too small. A search of twice the effort from another seed, on 25 random pairs whose surface mostly stays intact, ended over 0.1 eV lower for 8 of 129 structures and as much higher for 1 (by at most 1.2 eV, or 11% of that one's binding against free atoms). It found 6 forms that the first hadn't, and missed 3. With a denser mesh (and a metal one layer thicker) or a wider sheet, the binding per atom of 12 clusters of four against free atoms moved by at most 0.09 eV (2%). Heaped less flat moved by at most 0.11 eV (10% of its mean size), but for one case whose new search missed the lowest heap, by 2.0 eV."], "members": [{"member": "2 atoms", "note": "Its own record lists doubts.", "r²SCAN+rVV10": 1.9, "RPBE": 2.07, "PBEsol": 2.29}, {"member": "3 atoms", "note": "Its own record lists doubts.", "r²SCAN+rVV10": 1.36, "RPBE": 1.27, "PBEsol": 1.41}, {"member": "4 atoms", "note": "Its own record lists doubts.", "r²SCAN+rVV10": 2.92, "RPBE": 3.0, "PBEsol": 3.32}, {"member": "5 atoms", "note": "Its own record lists doubts.", "r²SCAN+rVV10": 1.25, "RPBE": 1.22, "PBEsol": 1.29}, {"member": "6 atoms", "note": "Its own record lists doubts.", "r²SCAN+rVV10": 2.37, "RPBE": 2.42, "PBEsol": 2.72}], "agreement": {"margin": 0.05, "all methods": {"on_each_member's_sign": {"agree": 5, "disagree": 0}, "on_each_pair's_order": {"agree": 9, "disagree": 0, "too_close_to_tell": 1}}, "RPBE against r²SCAN+rVV10": {"on_each_member's_sign": {"agree": 5, "disagree": 0}, "on_each_pair's_order": {"agree": 9, "disagree": 0, "too_close_to_tell": 1}, "mean_difference": 0.036, "mean_absolute_difference_as_percent_of_the_mean_size": 4.3, "mean_absolute_difference_in_changes_between_members_as_percent_of_their_mean_size": 14.5}, "PBEsol against r²SCAN+rVV10": {"on_each_member's_sign": {"agree": 5, "disagree": 0}, "on_each_pair's_order": {"agree": 10, "disagree": 0}, "mean_difference": 0.246, "mean_absolute_difference_as_percent_of_the_mean_size": 12.6, "mean_absolute_difference_in_changes_between_members_as_percent_of_their_mean_size": 24.4}}}, {"quantity": "energy per atom over the bulk metal, in eV", "methods_and_checks": ["Slab DFT in our DFT code, on the lowest flat and heaped clusters that a search with learned potentials and DFT found. Each semilocal method relaxed those, and any hybrid's or VASP's values are single points. A positive binding is a gain. One that breaks or much stretches a bond of the slab counts as reacted, and is used only where no other was found, or where most clusters react. A cluster is heaped if an atom sits on top of others, or stands over 1.2 Å above one and clearly further from the slab, so an upright one counts. Any other is called flat, and can be tilted, puckered or even three-dimensional. Either may be a saddle. This method missed our own marks against measurements. In r²SCAN+rVV10, dimers' binding on metals had a median error of 47% (0.09 eV; always guessing the measured median gives 34%), too strong in 6 of 14, with the right sign in 10 of 11 changes over 0.1 eV. Lone atoms' binding, nearly all on metals, had a median error of 26% (0.53 eV; always guessing the measured median gives 15%), too strong in 21 of 26, with the right sign in 48 of 62 changes over 0.1 eV. Whether the flat cluster of six is the lower gave the observed wetting in 50 of 59 pairs, and wrongly said 'wets' in 9 and 'does not wet' in 0, while guessing that metals alone are wetted gets 50. No nitride, silica or passivated face was among these. The search can miss a form's lowest cluster, and the slab, its mesh or a sheet's cell can be too small. A search of twice the effort from another seed, on 25 random pairs whose surface mostly stays intact, ended over 0.1 eV lower for 8 of 129 structures and as much higher for 1 (by at most 1.2 eV, or 11% of that one's binding against free atoms). It found 6 forms that the first hadn't, and missed 3. With a denser mesh (and a metal one layer thicker) or a wider sheet, the binding per atom of 12 clusters of four against free atoms moved by at most 0.09 eV (2%). Heaped less flat moved by at most 0.11 eV (10% of its mean size), but for one case whose new search missed the lowest heap, by 2.0 eV."], "members": [{"member": "2 atoms", "note": "Its own record lists doubts.", "r²SCAN+rVV10": 1.94, "RPBE": 1.94, "PBEsol": 2.0}, {"member": "3 atoms", "note": "Its own record lists doubts.", "r²SCAN+rVV10": 1.8, "RPBE": 1.86, "PBEsol": 1.91}, {"member": "4 atoms", "note": "Its own record lists doubts.", "r²SCAN+rVV10": 1.34, "RPBE": 1.39, "PBEsol": 1.39}, {"member": "5 atoms", "note": "Its own record lists doubts.", "r²SCAN+rVV10": 1.4, "RPBE": 1.46, "PBEsol": 1.48}, {"member": "6 atoms", "note": "Its own record lists doubts.", "r²SCAN+rVV10": 1.25, "RPBE": 1.31, "PBEsol": 1.31}], "agreement": {"margin": 0.04, "all methods": {"on_each_member's_sign": {"agree": 5, "disagree": 0}, "on_each_pair's_order": {"agree": 10, "disagree": 0}}, "RPBE against r²SCAN+rVV10": {"on_each_member's_sign": {"agree": 5, "disagree": 0}, "on_each_pair's_order": {"agree": 10, "disagree": 0}, "mean_difference": 0.046, "mean_absolute_difference_as_percent_of_the_mean_size": 3.0, "mean_absolute_difference_in_changes_between_members_as_percent_of_their_mean_size": 7.1}, "PBEsol against r²SCAN+rVV10": {"on_each_member's_sign": {"agree": 5, "disagree": 0}, "on_each_pair's_order": {"agree": 10, "disagree": 0}, "mean_difference": 0.072, "mean_absolute_difference_as_percent_of_the_mean_size": 4.7, "mean_absolute_difference_in_changes_between_members_as_percent_of_their_mean_size": 7.6}}}, {"quantity": "heaped less flat, for the whole cluster (positive if flat is lower), in eV", "methods_and_checks": ["Slab DFT in our DFT code, on the lowest flat and heaped clusters that a search with learned potentials and DFT found. Each semilocal method relaxed those, and any hybrid's or VASP's values are single points. A positive binding is a gain. One that breaks or much stretches a bond of the slab counts as reacted, and is used only where no other was found, or where most clusters react. A cluster is heaped if an atom sits on top of others, or stands over 1.2 Å above one and clearly further from the slab, so an upright one counts. Any other is called flat, and can be tilted, puckered or even three-dimensional. Either may be a saddle. This method missed our own marks against measurements. In r²SCAN+rVV10, dimers' binding on metals had a median error of 47% (0.09 eV; always guessing the measured median gives 34%), too strong in 6 of 14, with the right sign in 10 of 11 changes over 0.1 eV. Lone atoms' binding, nearly all on metals, had a median error of 26% (0.53 eV; always guessing the measured median gives 15%), too strong in 21 of 26, with the right sign in 48 of 62 changes over 0.1 eV. Whether the flat cluster of six is the lower gave the observed wetting in 50 of 59 pairs, and wrongly said 'wets' in 9 and 'does not wet' in 0, while guessing that metals alone are wetted gets 50. No nitride, silica or passivated face was among these. The search can miss a form's lowest cluster, and the slab, its mesh or a sheet's cell can be too small. A search of twice the effort from another seed, on 25 random pairs whose surface mostly stays intact, ended over 0.1 eV lower for 8 of 129 structures and as much higher for 1 (by at most 1.2 eV, or 11% of that one's binding against free atoms). It found 6 forms that the first hadn't, and missed 3. With a denser mesh (and a metal one layer thicker) or a wider sheet, the binding per atom of 12 clusters of four against free atoms moved by at most 0.09 eV (2%). Heaped less flat moved by at most 0.11 eV (10% of its mean size), but for one case whose new search missed the lowest heap, by 2.0 eV."], "members": [{"member": "4 atoms", "note": "Its own record lists doubts.", "r²SCAN+rVV10": 3.12, "RPBE": 2.49, "PBEsol": 3.27}, {"member": "5 atoms", "note": "Its own record lists doubts.", "r²SCAN+rVV10": 0.07, "RPBE": -0.04, "PBEsol": 0.08}, {"member": "6 atoms", "note": "Its own record lists doubts.", "r²SCAN+rVV10": 1.05, "RPBE": 0.93, "PBEsol": 1.13}], "agreement": {"margin": 0.05, "all methods": {"on_each_member's_sign": {"agree": 2, "disagree": 0, "too_close_to_tell": 1}, "on_each_pair's_order": {"agree": 3, "disagree": 0}}, "RPBE against r²SCAN+rVV10": {"on_each_member's_sign": {"agree": 2, "disagree": 0, "too_close_to_tell": 1}, "on_each_pair's_order": {"agree": 3, "disagree": 0}, "mean_difference": -0.287, "mean_absolute_difference_as_percent_of_the_mean_size": 20.3, "mean_absolute_difference_in_changes_between_members_as_percent_of_their_mean_size": 17.0}, "PBEsol against r²SCAN+rVV10": {"on_each_member's_sign": {"agree": 3, "disagree": 0}, "on_each_pair's_order": {"agree": 3, "disagree": 0}, "mean_difference": 0.08, "mean_absolute_difference_as_percent_of_the_mean_size": 5.7, "mean_absolute_difference_in_changes_between_members_as_percent_of_their_mean_size": 4.6}}}]}